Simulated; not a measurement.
{"material": "Cmcm Fe₃Al₂Si₄(010) on Pnma Sr₃GeO(100)", "family": "metals on semiconductors and insulators", "design": {"substrate": "Sr3GeO", "film": "Fe3Al2Si4", "fit": 1}, "method": "One abrupt interface between two stoichiometric slabs in vacuum, at 0 K, with the film strained to the substrate. Indices are on the axes of each space group's standard setting. Each crystal was relaxed beforehand in r²SCAN+rVV10 in VASP. The learned potential PET-MAD ranked its faces and endings, and with D3 chose the arrangement, and but for magnetic metals and some other magnets set the film's thinning and inner displacements and each slab's far face, which DFT holds as they are. r²SCAN+rVV10 in our DFT code (PAW, 480 eV, dipole correction) relaxed up to 6 Å on each side of the interface, and the same atoms of each slab alone, for up to three pairs of endings. The values are those of the pair with the highest work of separation less the cost of its two cuts, which is the potential's. That pair's bare film is then compared, by its shape, with a table, made once beforehand, of the substrates that this library's calculations relaxed for the same cut of its face. Here the most like of them lies clearly above the lowest in a cell that tiles this one, of those with no more paired anions. So the film is also started from that lowest slab, strained to fit, and relaxed and run in the same way as the search's. It ends 0.12 J/m² lower, so the work of separation, the film's bare levels and the dipole are that film's. Band edges are those of the unstrained bulk crystals in HSE06, plus any spin–orbit shift, lined up by the atoms' potentials in each slab's middle, and followed to the interface along any field there. The spin–orbit shifts of Sr₃GeO are from r²SCAN in VASP.", "check_against_measurements": {"summary": "The barriers were compared with published measurements on 249 pairs, whatever face was measured and with a pair's two barriers related by its measured gap, and were 0.45 eV off for electrons and 0.53 for holes (root mean square), with the largest misses on wide gaps. Their differences between two substrates under one metal beat predicting none, though for electrons only narrowly without the gaps of over 5 eV, but those between two metals on one substrate didn't: they were 0.44 eV off against 0.38, though 70% of those measured at 0.2 eV or more had the right sign. The works were compared with those of 62 pairs, mostly from liquid drops on ceramics or glass and then raised by 28% (the median by which the solid metals' calculated surface energies exceed their liquids' measured surface tensions), and were 0.76 J/m² too high on average, most of all on nitrides, SiC and diamond, and their differences were worse than predicting none (1.04 against 0.54 J/m²). The dipole is unchecked. Where two metals' barriers were calculated to differ by 0.65 eV or more, the measured difference was typically a third of that, so a ranking of metals is the calculation's, and may not hold in real contacts. The 25 electron barriers that were calculated at 0.6 eV or less, with 1.5 eV or more for holes, were 0.5 eV too low on average. About a fifth of the library was added after this comparison: most of its magnets, ordered alloys and semimetals, every crystal of over 24 atoms, and those with Pr, Nd or a noble gas. Eleven electron barriers with those metals, seven of them Cr's, were then 0.77 eV off, or 0.43 without Cr on BN, which was 2.2 eV too low. Three more were stopped unfinished.", "properties": {"electron barrier": {"bar": "missed, with an error in a change of substrate of 0.63 eV, against a bar of 0.40 and 1.31 for predicting no change", "least_change_taken_as_resolved": "0.65 eV"}, "hole barrier": {"bar": "missed, with an error in a change of substrate of 0.80 eV, against a bar of 0.40 and 1.71 for predicting no change", "least_change_taken_as_resolved": "0.8 eV"}}, "failed": {"a barrier's change between two metals on one substrate": "an error of 0.44 eV, against a bar of 0.40 and 0.38 for predicting no change", "work of separation": "an error in a change of 1.04 J/m², against a bar of 0.45 and 0.54 for predicting no change"}}, "known_limit": "Against measurements of liquid metals on crystals with a gap, this method's works of separation did worse than predicting no change. They are those of ideal, clean faces, and can be many times the measured ones, above all on diamond, SiC and nitrides.", "warnings": ["Nothing tests how far the two crystals would react in time, or whether this interface could be grown. Other faces, endings or oxygen contents can give very different values."], "caution": "Some of these results are doubtful; see the notes after them.", "substrate": {"formula": "Sr3GeO", "space_group": "Pnma", "lattice_lengths_A": [7.117, 10.069, 7.128], "face": "(100)", "cells_in_the_ending": 1, "outer_planes_before_relaxing": "Sr₂, Sr₂Ge₂O₂ at 1.6 Å", "on_the_relaxed_bare_face": "each element's outermost atom lies at a depth of 0.0 Å for Sr, 1.3 Å for O and 1.5 Å for Ge", "hse06_gap_eV": 0.66, "r2scan_rvv10_gap_without_spin_orbit_coupling_eV": 0.51, "spin_orbit_coupling_included": true, "bare_ionisation_energy_eV": 1.99, "bare_electron_affinity_eV": 1.33}, "film": {"formula": "Fe3Al2Si4", "space_group": "Cmcm", "lattice_lengths_A": [3.621, 12.104, 9.961], "face": "(010)", "cells_in_the_ending": 1, "outer_planes_before_relaxing": "Si, Al₂Si at 1.2 Å, Fe₃ at 2.4 Å, Si₂ at 2.7 Å", "on_the_relaxed_bare_face": "each element's outermost atom lies at a depth of 0.0 Å for Si, 0.5 Å for Al and 2.4 Å for Fe", "note": "The lattice lengths are the unstrained crystal's, and the bare levels the strained film's.", "bare_work_function_eV": 4.53}, "fit": "2 cells of Fe₃Al₂Si₄(010) on 1 of Sr₃GeO(100), with [100] along [001], in 71.8 Å² and 142 atoms; the film is strained by +1.1% and −1.6% in the plane and +0.6% along its normal", "values": {"electron_barrier_eV": 0.86, "hole_barrier_eV": -0.2, "work_of_separation_J_per_m2": 1.29, "shortest_distance_across_A": 2.55, "interface_dipole_eV": 2.33}, "standard_errors": {"electron_barrier_eV": 0.2, "hole_barrier_eV": 0.2, "interface_dipole_eV": 0.2}, "definitions": {"electron_barrier_eV": "The substrate's conduction edge less the Fermi level.", "hole_barrier_eV": "The Fermi level less the substrate's valence edge.", "work_of_separation_J_per_m2": "The energy to part the interface into two relaxed slabs, with the film still strained.", "shortest_distance_across_A": "The shortest distance between an atom of the substrate and one of the film.", "interface_dipole_eV": "How far joining raises the film's levels against the substrate's, from where a common vacuum level puts them.", "standard_errors": "Rough allowances for tied endings, a field in a slab, charge in r²SCAN's bands or a semimetal's gap on the k-mesh. They aren't statistical, and leave out the method's own error."}, "search": ["the learned potential PET-MAD, with D3's dispersion, relaxed 48 placings of 6 pairs of endings, and has a work of separation of 1.56 J/m² for this one, against its own bare slabs", "Sr₃GeO ends, before relaxing and in one cell of its face, in Sr₂, Sr₂Ge₂O₂ at 1.6 Å", "Fe₃Al₂Si₄ ends, before relaxing and in one cell of its face, in Si, Al₂Si at 1.2 Å, Fe₃ at 2.4 Å, Si₂ at 2.7 Å"], "other_endings": ["with Sr₃GeO ending in Sr, Sr at 0.3 Å, Sr₂Ge₂O₂ at 2.0 Å (the cut goes through a plane of Sr₂, and leaves it partly filled, with Sr), the search's own cells rank 0.08 J/m² behind in the same DFT, and that pair was taken no further", "with Sr₃GeO ending in Sr, Sr at 0.3 Å, Sr₂Ge₂O₂ at 2.0 Å (the cut goes through a plane of Sr₂, and leaves it partly filled, with Sr) and Fe₃Al₂Si₄ ending in Al₂Si, Fe₃ at 1.2 Å, Si₂ at 1.6 Å, Si₂ at 2.5 Å, the search's own cells rank 0.16 J/m² behind in the same DFT, and that pair was taken no further"], "bonding": "shortest distance across 2.55 Å (Si–Ge, the film's atom first); contacts within 1.17 times their covalent radii and 0.7 Å of both atoms' shortest: Si–Ge 1.4 per nm² at 2.55 Å, Si–Sr 9.8 per nm² at 2.92–3.37 Å, Al–Sr 2.8 per nm² at 3.07–3.12 Å, Fe–Sr 1.4 per nm² at 3.64 Å", "structure": {"cell_A": [[7.128, 0.0, 0.0], [0.0, 10.069, 0.0], [0.0, 0.0, 50.4]], "symbols": "Sr Sr Ge Sr O O Sr Ge Sr Sr Sr Sr Ge Sr O O Sr Ge Sr Sr Sr Sr Ge Sr O O Sr Ge Sr Sr Sr Sr Ge Sr O O Sr Ge Sr Sr Sr Sr Ge Sr O O Sr Ge Sr Sr Sr Sr Ge Sr O O Sr Ge Sr Sr Sr Sr Ge Sr O O Sr Ge Sr Sr Al Al Fe Fe Fe Si Si Si Si Si Si Fe Fe Fe Al Al Si Si Al Al Fe Fe Fe Si Si Si Si Si Si Fe Fe Fe Al Al Si Si Al Al Fe Fe Fe Si Si Si Si Si Si Fe Fe Fe Al Al Si Si Al Al Fe Fe Fe Si Si Si Si Si Si Fe Fe Fe Al Al Si Si", "substrate_atoms": 70, "positions_from_the_learned_potential_A": [[1.28, 0.06, 6.67], [1.28, 4.98, 6.67], [0.22, 7.55, 8.09], [3.94, 2.52, 7.75], [3.37, 0.06, 7.97], [3.37, 4.97, 7.96], [3.49, 7.55, 8.0], [0.11, 2.52, 8.2], [5.58, 9.89, 9.42], [5.58, 5.21, 9.42], [2.05, 0.26, 10.03], [2.05, 4.78, 10.03], [3.64, 7.55, 11.38], [6.74, 2.52, 11.51], [7.12, 0.01, 11.52], [7.12, 5.02, 11.52], [0.34, 7.55, 11.49], [3.58, 2.52, 11.7], [5.17, 9.77, 13.12], [5.17, 5.33, 13.12], [1.61, 0.29, 13.46], [1.61, 4.74, 13.46], [7.1, 7.55, 14.95], [3.97, 2.52, 15.02], [3.56, 0.0, 15.07], [3.56, 5.03, 15.07], [3.16, 7.55, 15.11], [0.03, 2.52, 15.18], [5.52, 9.77, 16.68], [5.52, 5.33, 16.68], [1.95, 0.29, 17.02], [1.95, 4.74, 17.02], [3.59, 7.55, 18.51], [6.72, 2.52, 18.58], [0.0, 0.0, 18.63], [0.0, 5.03, 18.63], [0.41, 7.55, 18.67], [3.54, 2.52, 18.74], [5.17, 9.77, 20.23], [5.17, 5.33, 20.23], [1.61, 0.29, 20.58], [1.61, 4.74, 20.58], [7.1, 7.55, 22.07], [3.97, 2.52, 22.14], [3.56, 0.0, 22.18], [3.56, 5.03, 22.18], [3.16, 7.55, 22.23], [0.03, 2.52, 22.3], [5.52, 9.77, 23.79], [5.52, 5.33, 23.79], [1.95, 0.29, 24.13], [1.95, 4.74, 24.13], [3.54, 7.56, 25.4], [6.83, 2.51, 25.92], [0.01, 10.06, 25.72], [0.01, 5.05, 25.71], [0.41, 7.56, 25.65], [3.59, 2.52, 25.82], [5.03, 9.61, 27.31], [5.02, 5.48, 27.25], [1.6, 10.03, 27.88], [1.6, 5.05, 27.84], [7.03, 7.55, 28.83], [3.48, 2.53, 29.33], [3.62, 9.81, 29.26], [3.63, 5.23, 29.2], [2.77, 7.51, 30.26], [0.07, 2.5, 29.31], [5.6, 9.67, 30.74], [5.69, 5.37, 30.57], [2.83, 9.02, 43.73], [2.83, 6.32, 43.73], [1.05, 7.67, 42.67], [2.83, 3.96, 42.67], [2.83, 1.32, 42.67], [1.05, 5.3, 42.36], [1.05, 10.04, 42.35], [4.61, 2.63, 41.89], [2.83, 7.67, 41.31], [2.83, 4.98, 40.67], [2.83, 0.29, 40.66], [1.05, 6.4, 40.26], [1.05, 8.93, 40.26], [2.83, 2.64, 40.25], [1.05, 1.24, 39.17], [1.05, 4.04, 39.17], [2.83, 7.67, 39.0], [2.83, 2.63, 37.92], [4.62, 9.1, 37.78], [4.62, 6.24, 37.78], [2.83, 7.68, 36.67], [4.61, 3.92, 36.66], [4.6, 1.4, 36.68], [2.83, 5.32, 36.28], [2.84, 10.01, 36.28], [2.8, 2.65, 35.6], [1.05, 7.68, 35.26], [1.1, 4.94, 34.62], [1.1, 0.22, 34.59], [2.77, 6.41, 34.21], [2.92, 8.94, 34.18], [4.57, 2.67, 34.29], [2.82, 1.19, 32.94], [2.8, 4.11, 32.92], [4.64, 7.35, 32.9], [4.78, 2.6, 31.99], [6.39, 9.02, 43.73], [6.4, 6.32, 43.73], [4.61, 7.67, 42.67], [6.4, 3.96, 42.67], [6.39, 1.32, 42.67], [4.61, 5.3, 42.36], [4.61, 10.04, 42.35], [1.05, 2.63, 41.89], [6.4, 7.67, 41.31], [6.4, 4.98, 40.67], [6.4, 0.29, 40.66], [4.61, 6.4, 40.26], [4.61, 8.93, 40.26], [6.4, 2.64, 40.25], [4.61, 1.24, 39.17], [4.61, 4.04, 39.17], [6.4, 7.67, 39.0], [6.4, 2.63, 37.92], [1.04, 9.11, 37.77], [1.04, 6.24, 37.78], [6.4, 7.68, 36.66], [1.05, 3.87, 36.67], [1.06, 1.35, 36.64], [6.4, 5.3, 36.26], [6.38, 10.05, 36.27], [6.4, 2.64, 35.57], [4.61, 7.62, 35.27], [4.57, 5.04, 34.57], [4.57, 0.37, 34.62], [6.45, 6.39, 34.23], [6.3, 8.97, 34.23], [1.07, 2.6, 34.2], [6.43, 1.25, 33.24], [6.44, 4.03, 33.23], [0.96, 8.18, 32.93], [0.97, 2.72, 31.68]], "relaxed_positions_A": [[1.28, 0.06, 6.67], [1.28, 4.98, 6.67], [0.22, 7.55, 8.09], [3.94, 2.52, 7.75], [3.37, 0.06, 7.97], [3.37, 4.97, 7.96], [3.49, 7.55, 8.0], [0.11, 2.52, 8.2], [5.58, 9.89, 9.42], [5.58, 5.21, 9.42], [2.05, 0.26, 10.03], [2.05, 4.78, 10.03], [3.64, 7.55, 11.38], [6.74, 2.52, 11.51], [7.12, 0.01, 11.52], [7.12, 5.02, 11.52], [0.34, 7.55, 11.49], [3.58, 2.52, 11.7], [5.17, 9.77, 13.12], [5.17, 5.33, 13.12], [1.61, 0.29, 13.46], [1.61, 4.74, 13.46], [7.1, 7.55, 14.95], [3.97, 2.52, 15.02], [3.56, 0.0, 15.07], [3.56, 5.03, 15.07], [3.16, 7.55, 15.11], [0.03, 2.52, 15.18], [5.52, 9.77, 16.68], [5.52, 5.33, 16.68], [1.95, 0.29, 17.02], [1.95, 4.74, 17.02], [3.59, 7.55, 18.51], [6.72, 2.52, 18.58], [0.0, 0.0, 18.63], [0.0, 5.03, 18.63], [0.41, 7.55, 18.67], [3.54, 2.52, 18.74], [5.17, 9.77, 20.23], [5.17, 5.33, 20.23], [1.61, 0.29, 20.58], [1.61, 4.74, 20.58], [7.1, 7.55, 22.07], [3.97, 2.52, 22.14], [3.56, 0.0, 22.18], [3.56, 5.03, 22.18], [3.16, 7.55, 22.23], [0.03, 2.52, 22.3], [5.52, 9.77, 23.79], [5.52, 5.33, 23.79], [1.95, 0.29, 24.13], [1.95, 4.74, 24.13], [3.55, 7.56, 25.43], [6.84, 2.51, 25.9], [0.02, 10.06, 25.72], [0.02, 5.05, 25.72], [0.38, 7.56, 25.64], [3.58, 2.52, 25.86], [5.05, 9.67, 27.31], [5.04, 5.43, 27.26], [1.63, 10.04, 27.84], [1.62, 5.04, 27.81], [7.04, 7.56, 28.86], [3.47, 2.53, 29.33], [3.63, 9.84, 29.23], [3.64, 5.22, 29.18], [2.81, 7.5, 30.22], [0.03, 2.47, 29.3], [5.58, 9.69, 30.72], [5.69, 5.35, 30.58], [2.82, 9.03, 43.77], [2.83, 6.32, 43.77], [1.05, 7.67, 42.71], [2.83, 3.96, 42.71], [2.83, 1.32, 42.7], [1.05, 5.31, 42.39], [1.04, 10.04, 42.39], [4.61, 2.64, 41.93], [2.83, 7.67, 41.35], [2.83, 4.98, 40.7], [2.83, 0.29, 40.7], [1.05, 6.41, 40.3], [1.05, 8.94, 40.3], [2.83, 2.64, 40.29], [1.05, 1.24, 39.21], [1.05, 4.04, 39.21], [2.83, 7.67, 39.03], [2.83, 2.64, 37.96], [4.61, 9.11, 37.81], [4.62, 6.24, 37.81], [2.84, 7.67, 36.68], [4.61, 3.94, 36.66], [4.6, 1.4, 36.69], [2.83, 5.32, 36.28], [2.85, 10.01, 36.27], [2.81, 2.65, 35.61], [1.05, 7.67, 35.32], [1.1, 4.92, 34.62], [1.09, 0.21, 34.57], [2.74, 6.42, 34.2], [2.93, 8.93, 34.18], [4.58, 2.69, 34.33], [2.8, 1.24, 32.95], [2.8, 4.07, 32.92], [4.63, 7.32, 32.92], [4.71, 2.61, 31.98], [6.39, 9.03, 43.77], [6.39, 6.32, 43.77], [4.61, 7.67, 42.71], [6.39, 3.96, 42.71], [6.39, 1.32, 42.7], [4.61, 5.31, 42.39], [4.61, 10.04, 42.39], [1.05, 2.64, 41.93], [6.39, 7.67, 41.35], [6.39, 4.98, 40.7], [6.39, 0.29, 40.7], [4.61, 6.41, 40.3], [4.61, 8.94, 40.3], [6.39, 2.64, 40.29], [4.61, 1.24, 39.21], [4.61, 4.04, 39.21], [6.39, 7.67, 39.03], [6.39, 2.64, 37.96], [1.04, 9.1, 37.8], [1.04, 6.24, 37.81], [6.38, 7.68, 36.68], [1.05, 3.86, 36.68], [1.06, 1.33, 36.65], [6.4, 5.31, 36.26], [6.38, 10.04, 36.26], [6.4, 2.63, 35.6], [4.61, 7.63, 35.28], [4.58, 5.06, 34.54], [4.57, 0.38, 34.6], [6.49, 6.4, 34.23], [6.28, 8.95, 34.22], [1.07, 2.58, 34.25], [6.43, 1.29, 33.22], [6.45, 4.0, 33.23], [0.97, 8.12, 32.97], [0.95, 2.76, 31.66]], "largest_force_eV_per_A": 0.023}, "notes_on_the_results": {"warnings": ["The Fermi level has reached r²SCAN's own valence band, whose carriers hold it back, so the barriers are less sure. The edges are read just behind the relaxed atoms.", "A negative barrier's size isn't reliable, since the edges were corrected after the charge had settled, and the k-mesh misses the band's extremum. It means that there is little or no barrier, and that the other is about the gap.", "Alone, the slab of Fe₃Al₂Si₄ has rearranged, moving an atom of Si by 2.7 Å. Its bare levels are that slab's, and the work is measured against it.", "The joined cell is the search's own, and wasn't started again from the lower bare film, so it may not be the lowest. A lower one would have a higher work, and could have another line-up and dipole.", "The comparison with measurements had each search's own bare slabs and joined cell, so it doesn't test a work that is found this way."]}, "run_times": ["structure search with the learned potential PET-MAD and D3 (142 atoms): 472 s on 16 vCPUs (AMD EPYC).", "r²SCAN+rVV10 potentials and edges of a bulk crystal in our DFT code (20 atoms): 9 s on 16 vCPUs (AMD EPYC).", "HSE06 band edges of a bulk crystal in our DFT code (20 atoms): 9 s on 60 vCPUs (AMD EPYC).", "r²SCAN+rVV10 relaxation of a slab in our DFT code, 7 runs (70 to 142 atoms): 57 to 439 s each on 16 vCPUs (AMD EPYC, Intel Xeon).", "r²SCAN+rVV10 single point of a slab in our DFT code, 3 runs (142 atoms): 304 to 544 s each on 60 vCPUs (AMD EPYC, Intel Xeon).", "r²SCAN+rVV10 single point of a slab in our DFT code, 4 runs (70 to 72 atoms): 69 to 137 s each on 16 vCPUs (AMD EPYC).", "r²SCAN+rVV10 relaxation of the film that starts from the table's slab in our DFT code (72 atoms): 71 s on 16 vCPUs (Intel Xeon).", "r²SCAN+rVV10 single point of the film that starts from the table's slab in our DFT code (72 atoms): 132 s on 16 vCPUs (Intel Xeon).", "HSE06 band edges of Sr₃GeO, at listed points and over the zone, in our DFT code (20 atoms): 22 s on 16 vCPUs (AMD EPYC)."]}